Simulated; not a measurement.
{"material": "amorphous Si₇₈Al₁₂Ti₁₀ oxide", "family": "silicate, aluminate and oxynitride glasses", "design": {"Al": 12, "Mg": 0, "Sr": 0, "La": 0, "Y": 0, "Sc": 0, "Ta": 0, "Ti": 10, "nitrogen": 0}, "nominal_atomic_percent": {"Si": 26.53, "Al": 4.08, "Ti": 3.4, "O": 65.99}, "method": "One small cell of this glass, which a learned potential quenched from the melt. r²SCAN in the DFT code relaxed the atoms without spin, in a cell whose volume the potential had set, and HSE06 was run on the result. A gap lies between a cell's highest filled and lowest empty levels at Γ, so tail and defect states count. The formation energy is from the elements' crystals and O₂ and N₂ molecules, with no correction. The quench is many orders of magnitude faster than any real melt's, and the glass has no hydrogen or pores, so a deposited film may be denser or lighter. This composition may crystallise or unmix when it is really melted.", "check_against_measurements": "None of these values has been checked against measurements.", "atoms_in_the_cell": {"Al": 2, "O": 53, "Si": 22, "Ti": 3}, "shows_crystalline_order": false, "formation_energy_ev_per_atom": -2.915, "r2scan_gap_ev": 3.269, "hse06_gap_ev": 4.616, "relaxation": {"converged": true, "steps": 11, "energy_change_ev": -0.136, "largest_force_left_ev_per_angstrom": 0.029}, "structure_from_the_learned_potential": {"cubic_cell_side_angstrom": 10.703, "positions_angstrom": {"Al": [[8.051, 5.423, 3.817], [0.535, 3.006, 0.765]], "O": [[5.408, 6.504, 1.102], [5.057, 0.344, 9.325], [5.329, 1.79, 7.087], [8.408, 9.453, 2.128], [4.955, 8.298, 4.722], [8.909, 9.737, 9.563], [3.586, 6.092, 4.78], [0.532, 0.198, 9.431], [6.564, 5.849, 4.714], [3.218, 5.817, 2.131], [1.099, 2.002, 7.638], [8.047, 7.361, 0.644], [7.316, 10.002, 4.395], [2.992, 9.419, 9.027], [5.007, 10.396, 3.129], [5.203, 6.666, 6.803], [4.304, 3.585, 8.687], [7.084, 10.531, 7.678], [0.133, 9.753, 0.979], [9.693, 3.282, 1.574], [9.202, 1.025, 0.395], [9.361, 4.804, 4.79], [8.76, 8.463, 7.339], [0.116, 3.157, 9.791], [1.798, 4.518, 8.465], [4.962, 8.627, 10.415], [2.322, 3.826, 0.727], [7.797, 6.073, 6.99], [2.331, 10.37, 3.121], [3.622, 10.562, 0.782], [1.305, 4.809, 5.288], [2.987, 8.06, 6.574], [9.04, 6.437, 9.139], [6.406, 6.806, 9.354], [3.089, 3.747, 3.502], [6.38, 8.137, 2.742], [4.89, 3.874, 1.316], [7.122, 2.546, 0.905], [6.067, 4.207, 6.792], [4.466, 10.091, 6.971], [9.728, 0.217, 7.33], [7.17, 4.538, 2.608], [3.618, 3.703, 6.077], [1.027, 1.607, 1.693], [3.798, 6.203, 9.774], [7.281, 4.863, 10.684], [10.271, 3.969, 7.162], [8.231, 1.316, 2.846], [10.09, 10.528, 3.787], [8.673, 6.925, 3.154], [3.668, 8.358, 2.254], [10.352, 6.458, 6.688], [1.643, 10.267, 7.033]], "Si": [[7.951, 7.904, 2.14], [4.795, 3.306, 7.147], [5.538, 0.345, 7.764], [8.577, 9.934, 7.971], [0.564, 0.491, 7.83], [10.484, 5.002, 5.907], [10.041, 10.498, 10.467], [4.128, 9.946, 10.072], [6.576, 4.038, 1.223], [9.042, 6.887, 7.556], [3.651, 9.986, 2.303], [2.858, 4.559, 4.925], [5.948, 9.295, 3.853], [3.007, 9.474, 7.397], [4.159, 7.303, 5.773], [8.526, 10.522, 3.36], [8.587, 2.108, 1.45], [0.582, 3.412, 8.288], [3.41, 4.221, 1.962], [5.106, 7.041, 10.29], [6.428, 5.687, 6.297], [7.755, 6.316, 10.143]], "Ti": [[3.124, 4.531, 9.651], [0.69, 0.046, 2.442], [4.575, 6.919, 2.668]]}}, "structure_relaxed_by_dft": {"cubic_cell_side_angstrom": 10.703, "positions_angstrom": {"Al": [[8.053, 5.404, 3.828], [0.482, 2.997, 0.821]], "O": [[5.424, 6.534, 1.034], [5.075, 0.359, 9.298], [5.383, 1.815, 7.074], [8.393, 9.419, 2.128], [4.909, 8.317, 4.679], [8.897, 9.764, 9.575], [3.553, 6.092, 4.838], [0.521, 0.204, 9.436], [6.562, 5.798, 4.735], [3.269, 5.801, 2.173], [1.102, 2.017, 7.67], [8.046, 7.317, 0.652], [7.302, 9.984, 4.383], [2.983, 9.477, 8.99], [5.038, 10.36, 3.053], [5.218, 6.745, 6.785], [4.271, 3.505, 8.72], [7.083, 10.503, 7.661], [0.115, 9.774, 0.996], [9.643, 3.304, 1.611], [9.241, 1.075, 0.388], [9.355, 4.768, 4.821], [8.794, 8.47, 7.36], [0.123, 3.161, 9.838], [1.814, 4.516, 8.53], [4.952, 8.622, 10.329], [2.304, 3.819, 0.784], [7.808, 6.112, 6.964], [2.361, 10.318, 3.095], [3.623, 10.567, 0.739], [1.298, 4.771, 5.327], [2.98, 8.108, 6.563], [9.049, 6.415, 9.14], [6.442, 6.821, 9.327], [3.094, 3.746, 3.531], [6.394, 8.072, 2.762], [4.868, 3.889, 1.281], [7.1, 2.534, 0.919], [6.053, 4.271, 6.904], [4.453, 10.15, 6.944], [9.721, 0.235, 7.34], [7.135, 4.581, 2.584], [3.625, 3.703, 6.111], [0.983, 1.606, 1.761], [3.831, 6.166, 9.718], [7.259, 4.85, 10.661], [10.273, 3.985, 7.221], [8.215, 1.281, 2.826], [10.083, 10.5, 3.776], [8.694, 6.9, 3.175], [3.681, 8.342, 2.139], [10.359, 6.457, 6.695], [1.624, 10.304, 7.007]], "Si": [[7.975, 7.859, 2.152], [4.805, 3.316, 7.176], [5.56, 0.361, 7.743], [8.587, 9.939, 7.981], [0.553, 0.506, 7.841], [10.471, 4.99, 5.935], [10.031, 10.514, 10.478], [4.134, 9.963, 10.026], [6.573, 4.035, 1.211], [9.057, 6.889, 7.564], [3.668, 9.973, 2.25], [2.853, 4.56, 4.961], [5.957, 9.268, 3.823], [2.993, 9.528, 7.364], [4.141, 7.331, 5.762], [8.524, 10.496, 3.347], [8.57, 2.105, 1.455], [0.58, 3.412, 8.335], [3.412, 4.208, 1.986], [5.118, 7.037, 10.217], [6.421, 5.726, 6.32], [7.764, 6.298, 10.135]], "Ti": [[3.141, 4.494, 9.686], [0.694, 0.024, 2.458], [4.607, 6.929, 2.585]]}}, "run_times": ["a learned potential's quench at 7 K/ps in LAMMPS, 4 melts to a run, 4 runs (400 atoms): 3,685 to 3,725 s each on 4 vCPUs (AMD EPYC).", "a learned potential's quench of 6 small cells in LAMMPS (79 atoms): 192 s on 4 vCPUs (AMD EPYC).", "r²SCAN relaxation, 6 runs (77 to 82 atoms): 52 to 97 s each on 16 vCPUs (AMD EPYC, Intel Xeon).", "r²SCAN single point, 6 runs (77 to 82 atoms): 8 to 22 s each on 16 vCPUs (Intel Xeon).", "HSE06 single point, 6 runs (77 to 82 atoms): 13 to 33 s each on 16 vCPUs (AMD EPYC, Intel Xeon)."]}